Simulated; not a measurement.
{"title": "A molecule breaks one of a surface atom's bonds (the etchant: HF; the proton's relay: none; the surface: diamond(100)-(2×1), with one F on each dimer atom; the site: 1; the bond: to *C (a back bond); the atom's end groups: F₃; the atom's bonds to the solid: 1; the earlier steps: 2 × F₂)", "sort": "a molecule breaks one of a surface atom's bonds", "series": [{"series": "A molecule breaks one of a surface atom's bonds (the proton's relay: none; the surface: diamond(100)-(2×1), with one F on each dimer atom; the site: 1; the bond: to *C (a back bond); the atom's end groups: F₃; the atom's bonds to the solid: 1; the earlier steps: 2 × F₂)", "what_changes": "the etchant", "here": "HF"}, {"series": "A molecule breaks one of a surface atom's bonds (the etchant: HF; the proton's relay: none; the atom's end groups: F₃; the atom's bonds to the solid: 1; the earlier steps: 2 × F₂; the kind of bond: one to the solid)", "what_changes": "the surface and its site", "here": "diamond(100)-(2×1), with one F on each dimer atom; site 1; (*C)CF₃; bond to *C (a back bond)"}, {"series": "A molecule breaks one of a surface atom's bonds (the etchant: HF; the proton's relay: none; the surface: diamond(100)-(2×1), with one F on each dimer atom; the site: 1; the atom's end groups at first: F; the kind of bond: one to the solid; the earlier steps' gas: F₂)", "what_changes": "the number of earlier steps on that atom, and where an atom has unlike bonds the one that breaks", "here": "2, (*C)CF₃, bond to *C (a back bond)"}], "method": "The structures were to be converged with r²SCAN+rVV10 on a slab, in VASP 6.6.1, after any search for them with a learned potential.", "no_result": "The step wasn't searched, since the product of the earlier step (*C)₂CF₂ + F₂(g) → (*C)CF₃ + *CF rearranged as it relaxed. ", "run_times": ["r²SCAN+rVV10 relaxation in VASP, with the learned potential PET-MAD choosing the steps, 6 runs (160 to 164 atoms): 526 to 5,600 s each on 32 vCPUs (AMD EPYC).", "r²SCAN+rVV10 single point in VASP, after a rough start in RPBE, 6 runs (160 to 164 atoms): 366 to 3,063 s each on 32 vCPUs (AMD EPYC, Intel Xeon).", "search for the lowest product with the learned potential PET-MAD and D3(BJ), 3 runs (162 to 164 atoms): 312 to 656 s each on 16 vCPUs (AMD EPYC).", "r²SCAN+rVV10 relaxation of a molecule in VASP, with the learned potential PET-MAD choosing the steps (2 atoms): 123 s on 8 vCPUs (AMD EPYC).", "r²SCAN+rVV10 single point of a molecule in VASP, after a rough start in RPBE (2 atoms): 95 s on 8 vCPUs (AMD EPYC)."]}